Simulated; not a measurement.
{"property": "nucleation of a metal on a surface: a small cluster", "metal": "Co", "atoms": 3, "substrate": "monolayer 1T-SnS₂", "series": ["Co clusters on monolayer 1T-SnS₂, by the number of atoms", "Clusters of 3 atoms on monolayer 1T-SnS₂, by the metal", "Clusters of 3 Co atoms, by the substrate"], "slab": "It's one free-standing layer. Its cell has 48 atoms.", "method": "Plane-wave PAW DFT, with a dipole correction, a 2×2 k-mesh and 0.03 eV of Gaussian smearing, from which the energies are extrapolated to none. r²SCAN+rVV10 (cutoff 510 eV) chose the structures. PBEsol (420 eV) and rev-vdW-DF2 (420 eV) relaxed those again wherever they give a value, with no wider search. Each of these has its own lattice constant. In the DFT code each final energy had a search for lower electronic states with collinear spins, which doesn't try every magnetic order. There is no spin–orbit, zero-point or thermal term, and no vibrations were calculated. The free atom is in each method's lowest state, which needn't be the real atom's.", "search": "The learned potentials PET-MAD-S v1.6.0 and PET-OMat-S v1.0.0 (with D3) and a third one relaxed 530 random, grown and altered starts, and any that split or came within 4.3 Å of its periodic image was dropped. r²SCAN+rVV10 at 450 eV on a 1×1 k-mesh shifted off Γ began to relax 9 of their low structures, and went on with 4, of which 1 had the full settings. A potential also chose some of the relaxations' steps, but every structure here ends on DFT's own forces (at most 0.06 eV/Å, or 0.08 in the other relaxed methods).", "definitions": "On the learned potentials most of this metal's clusters break bonds of this surface, so flat and heaped ones aren't compared. The energies are of the lowest structure that was met by relaxing clusters onto the surface, and include any reaction, so the binding against free atoms is only a lower bound. A positive binding is a gain.", "known_errors": "This method missed our own marks against measurements. In r²SCAN+rVV10, dimers' binding on metals had a median error of 47% (0.09 eV; always guessing the measured median gives 34%), too strong in 6 of 14, with the right sign in 10 of 11 changes over 0.1 eV. Lone atoms' binding, nearly all on metals, had a median error of 26% (0.53 eV; always guessing the measured median gives 15%), too strong in 21 of 26, with the right sign in 48 of 62 changes over 0.1 eV. Whether the flat cluster of six is the lower gave the observed wetting in 50 of 59 pairs, and wrongly said 'wets' in 9 and 'does not wet' in 0, while guessing that metals alone are wetted gets 50. No nitride, silica or passivated face was among these. A search of twice the effort from another seed, on 5 random pairs of this sort, ended over 0.1 eV lower for 3 of 10 structures and as much higher for 1 (by at most 0.6 eV, or 4% of that one's binding against free atoms).", "doubts": ["Some of these results are doubtful; see the notes after them."], "energies_eV": {"binding per atom, against lone adatoms": {"r²SCAN+rVV10": 0.35, "PBEsol": 0.48, "rev-vdW-DF2": 0.39}, "energy per atom over the bulk metal": {"r²SCAN+rVV10": 0.57, "PBEsol": 0.24, "rev-vdW-DF2": 0.27}, "binding per atom, against free atoms": {"r²SCAN+rVV10": 4.32, "PBEsol": 5.58, "rev-vdW-DF2": 4.9}}, "agreement_on_the_sign": {"binding per atom, against lone adatoms": "all 3 methods agree"}, "changes_of_form": ["The methods' values for the lowest cluster are of unlike magnetic states, whose atoms' moments sum to 4.5 μB in r²SCAN+rVV10, 0.0 μB in PBEsol and 0.6 μB in rev-vdW-DF2."], "structures_in_r²SCAN+rVV10": {"surface_cell_ang": [[14.62, 0.0], [7.31, 12.66]], "lowest": {"shape": "planar", "distances_between_neighbours_ang": [2.41, 2.42], "each_atom's_nearest_in_the_slab_ang": ["S 2.21, S 2.22, S 2.24", "S 2.25, S 2.25, Sn 2.39, Sn 2.57, Sn 2.57", "S 2.21, S 2.22, S 2.23"], "heights_over_the_clean_slab's_highest_atom_but_H_ang": [0.03, -0.88, 0.03], "slab_bonds_parted": {"S–Sn": 5}, "largest_move_of_a_slab_atom_but_H_ang": 1.66, "bader_charge_e": 1.46, "atoms'_Hirshfeld_moments_muB": [2.1, 0.3, 2.1], "moment_of_the_cell_muB": 5.0, "highest_filled_and_lowest_empty_level_on_the_mesh_from_the_vacuum_eV": [-5.79, -5.11], "binding_within_the_cluster_lifted_off_and_frozen_eV": 3.56, "binding_of_that_frozen_cluster_to_the_slab_eV": 9.41, "distance_to_its_periodic_image_ang": 11.0, "atoms_from_its_middle_ang": ["Co -1.80 0.44 0.30", "Co 0.00 -0.89 -0.61", "Co 1.80 0.44 0.30"], "nearest_slab_atoms_ang": ["S 0.00 1.63 0.78", "S 3.77 1.46 0.44", "S -3.77 1.46 0.44", "S 1.74 -1.78 0.49", "S -1.75 -1.78 0.49", "Sn 0.00 -3.07 -1.58", "Sn 1.54 0.17 -2.37", "Sn -1.55 0.17 -2.37"]}}, "lone_adatom": {"binding_against_the_free_atom_eV": {"r²SCAN+rVV10": 3.97, "PBEsol": 5.1, "rev-vdW-DF2": 4.51}, "in_r²SCAN+rVV10": {"each_atom's_nearest_in_the_slab_ang": ["S 2.17, S 2.18, S 2.19, Sn 2.37"], "heights_over_the_clean_slab's_highest_atom_but_H_ang": [0.05], "largest_move_of_a_slab_atom_but_H_ang": 0.85, "bader_charge_e": 0.49, "atoms'_Hirshfeld_moments_muB": [1.2], "moment_of_the_cell_muB": 1.0, "highest_filled_and_lowest_empty_level_on_the_mesh_from_the_vacuum_eV": [-5.7, -5.2]}}, "free_atom's_unpaired_electrons": {"r²SCAN+rVV10": 3.0, "PBEsol": 3.0, "rev-vdW-DF2": 3.0, "HSE06+D3(BJ)": 3.0}, "bulk_metal_cohesive_energy_eV": {"r²SCAN+rVV10": 4.89, "PBEsol": 5.82, "rev-vdW-DF2": 5.17}, "fcc_Co_over_the_hcp_that_is_the_reference_eV": {"r²SCAN+rVV10": -0.04, "PBEsol": 0.02, "rev-vdW-DF2": 0.02}, "clean_slab_in_r²SCAN+rVV10": {"band_edges_from_the_vacuum_on_a_3x3_mesh_through_Gamma_eV": [-7.12, -5.16]}, "other_runs": "Those of the lone adatom, the clean slab and the other references are in this pair's record of two atoms, and each smaller cluster's in its own.", "notes_on_the_results": {"doubts": ["An atom of the lowest cluster lies 0.9 Å below the slab's highest atom but H, and so in the surface or a hollow of it.", "On the learned potentials, bonds of the slab parted under 75% of the clusters of four that were let down on it. Such structures are many, so a lower one may well have been missed, for the lone adatom too."]}, "run_times": ["relaxations with a learned potential, and not DFT, 2 runs (51 atoms): 9 s each on one shared H100.", "search for a cluster's structures on the learned potential PET-MAD-S v1.6.0 (51 atoms): 514 s on 8 vCPUs (AMD EPYC).", "search for a cluster's structures on the learned potential PET-OMat-S v1.0.0 (51 atoms): 464 s on 8 vCPUs (AMD EPYC).", "r²SCAN+rVV10 points of a first look at a cluster, in the DFT code, 6 runs (51 atoms): 149 to 405 s each on 8 vCPUs (AMD EPYC 9755, Intel Xeon).", "r²SCAN+rVV10 points of a first look at a cluster (first steps chosen on PET-OMat-S v1.0.0, corrected to them), in the DFT code, 2 runs (51 atoms): 283 to 352 s each on 8 vCPUs (Intel Xeon).", "r²SCAN+rVV10 points of a first look at a cluster (first steps chosen on PET-MAD-S v1.6.0, corrected to them), in the DFT code (51 atoms): 427 s on 8 vCPUs (Intel Xeon).", "r²SCAN+rVV10 points that relax a cluster, in the DFT code, 3 runs (51 atoms): 209 to 366 s each on 8 vCPUs (Intel Xeon).", "r²SCAN+rVV10 points that relax a cluster (first steps chosen on PET-MAD-S v1.6.0, corrected to them), in the DFT code (51 atoms): 578 s on 8 vCPUs (Intel Xeon).", "r²SCAN+rVV10 points that relax a cluster, with the search for lower states, in the DFT code (51 atoms): 1,585 s on 16 vCPUs (Intel Xeon).", "PBEsol points that relax a cluster, with the search for lower states, in the DFT code (51 atoms): 454 s on 16 vCPUs (AMD EPYC).", "rev-vdW-DF2 points that relax a cluster, with the search for lower states, in the DFT code, 2 runs (51 atoms): 342 to 1,609 s each on 16 vCPUs (Intel Xeon).", "r²SCAN+rVV10 single points of a cluster lifted off its slab, with the search for lower states, in the DFT code (3 atoms): 583 s on 8 vCPUs (AMD EPYC 9755)."]}